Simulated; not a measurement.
{"material": "F-43m ZnTe(110) on F-43m TbNiSb(110)", "family": "junctions of semiconductors and insulators", "design": {"substrate": "TbNiSb", "film": "ZnTe", "fit": 1}, "method": "One abrupt interface between two stoichiometric slabs in vacuum, at 0 K, with the film strained to the substrate. Indices are on the axes of each space group's standard setting. Each crystal was relaxed beforehand in r²SCAN+rVV10 in VASP. The learned potential PET-MAD ranked its faces and endings, and with D3 chose the arrangement, and but for magnetic metals and some other magnets set the film's thinning and inner displacements and each slab's far face, which DFT holds as they are. r²SCAN+rVV10 in our DFT code (PAW, 480 eV, dipole correction) relaxed up to 6 Å on each side of the interface, and the same atoms of each slab alone, for up to three pairs of endings. The values are those of the pair with the highest work of separation less the cost of its two cuts, which is the potential's less what the bare slabs gain in DFT. Band edges are those of the unstrained bulk crystals in HSE06, plus any spin–orbit shift from r²SCAN in VASP, lined up by the atoms' potentials in each slab's middle, and followed to the interface along any field there.", "check_against_measurements": {"summary": "The valence offsets were compared with published measurements on 103 pairs, whatever face was measured, and the conduction offsets on 40, many of them derived from measured gaps. They were 0.91 and 0.93 eV off (root mean square). Half of the valence offsets were within 0.38 eV, but 19 missed by over 1 eV, and the worst by 3.9 eV. Sorted afterwards, those with a face that is said to be made neutral by a partly filled plane, or with a warning of a field, did no better than predicting no change, and those with a gap of over 6 eV were about 1.2 eV off. The work and the dipole are unchecked. About a fifth of the library was added after this comparison: most of its magnets, ordered alloys and semimetals, every crystal of over 24 atoms, and those with Pr, Nd or a noble gas.", "properties": {"valence offset": {"bar": "missed, with a mean error in a change of 0.92 eV, against a bar of 0.35 and 1.76 for predicting no change", "least_change_taken_as_resolved": "0.95 eV"}, "conduction offset": {"bar": "missed, with a mean error in a change of 0.70 eV, against a bar of 0.35 and 1.42 for predicting no change", "least_change_taken_as_resolved": "0.95 eV"}}}, "known_limit": "Where our DFT code holds a lanthanide's 4f shell in the core, it uses pslibrary's PAW files with an added f projector. That projector was set by agreement with VASP, so a repeat in VASP isn't wholly independent. Our DFT code often warns that a k-mesh, which is shifted off Γ, lacks the crystal's symmetry. For 107 bulk crystals with that warning, the HSE06 gaps were within 0.1 eV of VASP's. Its effect on the slabs is untested.", "warnings": ["The 4f electrons of Tb are held in the core, as for a trivalent atom, by pslibrary's PAW files with an added f projector that was set by agreement with VASP.", "Nothing tests how far the two crystals would react in time, or whether this interface could be grown. Other faces, endings or oxygen contents can give very different values."], "substrate": {"formula": "TbNiSb", "space_group": "F-43m", "lattice_lengths_A": [6.316, 6.316, 6.316], "face": "(110)", "cells_in_the_ending": 1, "outer_planes_before_relaxing": "TbNiSb, TbNiSb at 2.2 Å", "on_the_relaxed_bare_face": "each element's outermost atom lies at a depth of 0.0 Å for Sb, 0.1 Å for Tb and 0.3 Å for Ni", "hse06_gap_eV": 0.45, "r2scan_rvv10_gap_without_spin_orbit_coupling_eV": 0.43, "spin_orbit_coupling_included": true, "bare_ionisation_energy_eV": 3.85, "bare_electron_affinity_eV": 3.4}, "film": {"formula": "ZnTe", "space_group": "F-43m", "lattice_lengths_A": [6.085, 6.085, 6.085], "face": "(110)", "cells_in_the_ending": 1, "outer_planes_before_relaxing": "ZnTe, ZnTe at 2.2 Å", "on_the_relaxed_bare_face": "each element's outermost atom lies at a depth of 0.0 Å for Te and 0.7 Å for Zn", "note": "The lattice lengths are the unstrained crystal's, and the bare levels the strained film's.", "hse06_gap_eV": 2.03, "r2scan_rvv10_gap_without_spin_orbit_coupling_eV": 1.83, "spin_orbit_coupling_included": true, "bare_ionisation_energy_eV": 5.4, "bare_electron_affinity_eV": 3.36}, "fit": "1 cell of ZnTe(110) on 1 of TbNiSb(110), with [1-10] along [1-10], in 28.2 Å² and 48 atoms; the film is strained by +3.8% and +3.8% in the plane and −2.2% along its normal", "values": {"valence_offset_eV": -1.08, "conduction_offset_eV": 0.5, "work_of_separation_J_per_m2": 1.58, "shortest_distance_across_A": 2.64, "interface_dipole_eV": 0.46, "alignment": "straddling (type I), with the lower conduction edge in TbNiSb and the higher valence edge in TbNiSb"}, "standard_errors": {}, "definitions": {"valence_offset_eV": "The film's valence edge less the substrate's.", "conduction_offset_eV": "The film's conduction edge less the substrate's.", "work_of_separation_J_per_m2": "The energy to part the interface into two relaxed slabs, with the film still strained.", "shortest_distance_across_A": "The shortest distance between an atom of the substrate and one of the film.", "interface_dipole_eV": "How far joining raises the film's levels against the substrate's, from where a common vacuum level puts them."}, "search": ["the learned potential PET-MAD, with D3's dispersion, relaxed 32 placings, and has a work of separation of 1.60 J/m² for this one", "TbNiSb ends, before relaxing and in one cell of its face, in TbNiSb, TbNiSb at 2.2 Å", "ZnTe ends, before relaxing and in one cell of its face, in ZnTe, ZnTe at 2.2 Å", "the potential has no spin, and was given Y in place of Tb"], "other_endings": [], "bonding": "shortest distance across 2.64 Å (Zn–Sb, the film's atom first); contacts within 1.17 times their covalent radii and 0.7 Å of both atoms' shortest: Zn–Sb 3.5 per nm² at 2.64 Å, Te–Ni 3.5 per nm² at 2.71 Å, Zn–Tb 3.5 per nm² at 2.94 Å, Te–Tb 7.1 per nm² at 3.14–3.15 Å", "structure": {"cell_A": [[4.466, 0.0, 0.0], [0.0, 6.316, 0.0], [0.0, 0.0, 53.76]], "symbols": "Tb Ni Sb Tb Ni Sb Tb Ni Sb Tb Ni Sb Tb Ni Sb Tb Ni Sb Tb Ni Sb Tb Ni Sb Tb Ni Sb Tb Ni Sb Zn Te Zn Te Zn Te Zn Te Zn Te Zn Te Zn Te Zn Te Zn Te", "substrate_atoms": 30, "positions_from_the_learned_potential_A": [[2.23, 3.2, 7.29], [4.46, 1.51, 7.48], [2.23, 0.06, 7.23], [0.0, 6.31, 9.53], [2.23, 4.71, 9.53], [4.46, 3.17, 9.51], [2.23, 3.16, 11.76], [0.0, 1.58, 11.76], [2.23, 0.0, 11.76], [0.0, 0.0, 13.99], [2.23, 4.74, 13.99], [0.0, 3.16, 13.99], [2.23, 3.16, 16.23], [0.0, 1.58, 16.23], [2.23, 0.0, 16.23], [0.0, 0.0, 18.46], [2.23, 4.74, 18.46], [0.0, 3.16, 18.46], [2.23, 3.16, 20.69], [0.0, 1.58, 20.69], [2.23, 0.0, 20.69], [0.0, 6.32, 22.91], [2.23, 4.74, 22.91], [4.47, 3.16, 22.91], [2.23, 3.15, 25.14], [0.0, 1.58, 25.12], [2.23, 6.31, 25.13], [0.0, 0.04, 27.33], [2.23, 4.75, 27.33], [0.0, 3.24, 27.33], [0.0, 1.2, 45.85], [2.24, 0.01, 46.53], [2.24, 4.82, 44.37], [0.0, 3.3, 44.31], [0.01, 1.66, 42.2], [2.24, 0.13, 42.22], [2.24, 4.83, 40.11], [0.0, 3.3, 40.11], [0.01, 1.67, 38.01], [2.24, 0.14, 38.01], [2.24, 4.83, 35.9], [0.0, 3.3, 35.9], [0.01, 1.65, 33.84], [2.24, 0.15, 33.78], [2.24, 4.82, 31.72], [0.0, 3.32, 31.75], [0.0, 1.9, 29.61], [2.23, 0.01, 29.52]], "relaxed_positions_A": [[2.23, 3.2, 7.29], [4.46, 1.51, 7.48], [2.23, 0.06, 7.23], [0.0, 6.31, 9.53], [2.23, 4.71, 9.53], [4.46, 3.17, 9.51], [2.23, 3.16, 11.76], [0.0, 1.58, 11.76], [2.23, 0.0, 11.76], [0.0, 0.0, 13.99], [2.23, 4.74, 13.99], [0.0, 3.16, 13.99], [2.23, 3.16, 16.23], [0.0, 1.58, 16.23], [2.23, 0.0, 16.23], [0.0, 0.0, 18.46], [2.23, 4.74, 18.46], [0.0, 3.16, 18.46], [2.23, 3.16, 20.69], [0.0, 1.58, 20.69], [2.23, 0.0, 20.69], [0.0, 6.32, 22.91], [2.23, 4.74, 22.92], [4.47, 3.16, 22.92], [2.23, 3.16, 25.16], [0.0, 1.58, 25.15], [2.23, 6.32, 25.14], [0.0, 0.03, 27.34], [2.23, 4.77, 27.31], [0.0, 3.24, 27.37], [-0.0, 1.18, 45.89], [2.23, -0.01, 46.57], [2.24, 4.81, 44.41], [-0.0, 3.29, 44.35], [0.0, 1.64, 42.24], [2.24, 0.11, 42.26], [2.24, 4.81, 40.15], [0.0, 3.28, 40.15], [0.0, 1.65, 38.05], [2.24, 0.12, 38.05], [2.24, 4.81, 35.94], [0.0, 3.28, 35.94], [0.0, 1.62, 33.86], [2.24, 0.12, 33.83], [2.24, 4.8, 31.72], [0.0, 3.29, 31.79], [0.0, 1.88, 29.63], [2.23, -0.02, 29.55]], "largest_force_eV_per_A": 0.012}, "run_times": ["structure search with the learned potential PET-MAD and D3 (48 atoms): 92 s on 16 vCPUs (AMD EPYC).", "r²SCAN+rVV10 potentials and edges of a bulk crystal in our DFT code, 2 runs (2 to 3 atoms): 4 to 6 s each on 16 vCPUs (AMD EPYC).", "HSE06 band edges of a bulk crystal in our DFT code (3 atoms): 18 s on 16 vCPUs (AMD EPYC).", "HSE06 band edges of a bulk crystal in our DFT code (2 atoms): 26 s on 16 vCPUs (Intel Xeon).", "r²SCAN+rVV10 relaxation of a slab in our DFT code, 3 runs (18 to 48 atoms): 45 to 279 s each on 16 vCPUs (AMD EPYC, Intel Xeon).", "r²SCAN+rVV10 single point of a slab in our DFT code, 3 runs (18 to 48 atoms): 15 to 78 s each on 16 vCPUs (AMD EPYC)."]}